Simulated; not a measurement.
{"title": "Ordered monolayers of R–COOH (R = 11-hydroxyundecyl) on bare RuAl(110)", "method": "Plane-wave PAW DFT in VASP 6.6.1, at 0 K with no vibrations. rev-vdW-DF2 relaxed the structures, and r²SCAN+rVV10, optB88-vdW and BEEF-vdW are single points on those. The three vdW-DFs use VASP's recommended PAW datasets at 500 eV, and r²SCAN+rVV10 harder ones at 600 eV. The single points have real-space projectors, a dipole correction and on a metal a finer mesh of k-points than the relaxations. Smearing is Gaussian, of 0.15 eV on a metal and otherwise 0.03, and energies are extrapolated to none. At each density, rigid molecules with extended chains were packed from random starts, the learned potential PET-MAD-S with D3 relaxed and varied the best of those, and DFT relaxed the lowest few. The free molecule is the lowest of up to four conformers, with its chain extended.", "known_errors": "This kind of calculation missed our marks against measured monolayers, each of which was compared at its measured density, or else at the one with the lowest energy per molecule. For 33 layers the change of work function was off by 0.5 to 0.6 eV (69 to 87%, by the functional), mostly too negative, which is about as poor as guessing one value. Only 8 of those were measured from a clean face, and there rev-vdW-DF2 was off by 0.4 eV (56%). The tilts of 22 were off by 23° (109%), mostly too large. The thicknesses of 13 were off by 18%, and the densities of 18 by 19%, both mostly too small. The energies are unchecked. A second, harder search of 55 random layers found a packing over 0.1 eV lower for 3 of them, by up to 0.3 eV (16%). It moved their changes of work function, which depend strongly on the packing, by about 0.14 eV (12%) on average, and by up to 1.6 eV. Finer k-points moved 16 layers' energies by at most 0.02 eV (0.3% on average). The layer is a perfect crystal with at most three molecules in its cell, on a flat face. So small a cell can space the heads unevenly, which overstates a layer's crowding. A real layer has disordered chains, domains and pinholes, and may rebuild the face, as thiolates do on Cu, Ag and Au by binding adatoms. The search started from the stated form of the head, with acidic protons free to move, so another form may be lower. No barrier to forming the layer, or to its falling apart, was calculated. The energies leave out the entropy that a gas loses on binding, and any solvent, so they don't by themselves say which density forms. ", "face": {"name": "bare RuAl(110)", "made": "The slab was cut from the bulk crystal, with 4 atomic layers. The lowest 2 are held at the bulk's places. It keeps the lattice constants of r²SCAN+rVV10, and was relaxed again in each layer's own cell.", "caveat": "In r²SCAN+rVV10 this slab is slightly lower with weak magnetic moments, which may be an artefact of the functional."}, "molecule": {"formula": "C₁₂H₂₄O₃", "smiles": "OC(=O)CCCCCCCCCCCO", "R": "11-hydroxyundecyl"}, "equation": "R–COOH → RCOO* + ½ H₂", "notation": "* marks what is on the face, and a negative energy is downhill from the clean face and the gas. A tilt is from the face's normal, and the thickness runs from the clean face's highest atom to each molecule's highest, both other than H, and is averaged over the cell's molecules. The change of work function is that of the vacuum level over the face, against that under the slab.", "layers": [{"molecules_per_nm²": 5.32, "area_per_molecule_Å²": 18.8, "molecules_in_the_cell": 2, "k_points": "6×8", "energy_of_the_equation_per_molecule_eV": {"rev-vdW-DF2": -2.46, "r²SCAN+rVV10": -2.5, "optB88-vdW": -2.98, "BEEF-vdW": -1.93}, "energy_per_area_in_rev-vdW-DF2_eV_per_nm²": -13.1, "change_of_work_function_eV": {"rev-vdW-DF2": -0.79, "r²SCAN+rVV10": -0.85, "optB88-vdW": -0.74, "BEEF-vdW": -0.66}, "work_function_of_the_clean_slab_eV": {"rev-vdW-DF2": 4.94, "r²SCAN+rVV10": 4.81, "optB88-vdW": 4.91, "BEEF-vdW": 4.91}, "tilt_of_each_tail_degrees": [23, 22], "thickness_Å": 16.5, "gauche_bonds_within_the_cell's_tails": 0, "each_molecule's_bonds_to_the_face_Å": ["O–Al 1.91, O–Ru 2.13", "O–Al 1.88, O–Ru 2.16"], "packings_relaxed_with_the_potential": 80, "DFT's_other_packings_above_it_eV_per_molecule": [0.19]}, {"molecules_per_nm²": 3.99, "area_per_molecule_Å²": 25.1, "molecules_in_the_cell": 1, "k_points": "9×9", "energy_of_the_equation_per_molecule_eV": {"rev-vdW-DF2": -2.22, "r²SCAN+rVV10": -2.3, "optB88-vdW": -2.68, "BEEF-vdW": -1.75}, "energy_per_area_in_rev-vdW-DF2_eV_per_nm²": -8.9, "change_of_work_function_eV": {"rev-vdW-DF2": -1.09, "r²SCAN+rVV10": -1.09, "optB88-vdW": -1.03, "BEEF-vdW": -0.93}, "work_function_of_the_clean_slab_eV": {"rev-vdW-DF2": 4.97, "r²SCAN+rVV10": 4.81, "optB88-vdW": 4.92, "BEEF-vdW": 4.91}, "tilt_of_each_tail_degrees": [47], "thickness_Å": 13.2, "gauche_bonds_within_the_cell's_tails": 0, "each_molecule's_bonds_to_the_face_Å": ["O–Ru 2.10, O–Ru 2.12"], "packings_relaxed_with_the_potential": 80, "DFT's_other_packings_above_it_eV_per_molecule": [0.01, 0.05]}, {"molecules_per_nm²": 3.19, "area_per_molecule_Å²": 31.3, "molecules_in_the_cell": 2, "k_points": "5×6", "energy_of_the_equation_per_molecule_eV": {"rev-vdW-DF2": -2.17, "r²SCAN+rVV10": -2.26, "optB88-vdW": -2.64, "BEEF-vdW": -1.71}, "energy_per_area_in_rev-vdW-DF2_eV_per_nm²": -6.9, "change_of_work_function_eV": {"rev-vdW-DF2": -1.1, "r²SCAN+rVV10": -1.12, "optB88-vdW": -1.06, "BEEF-vdW": -0.98}, "work_function_of_the_clean_slab_eV": {"rev-vdW-DF2": 4.95, "r²SCAN+rVV10": 4.81, "optB88-vdW": 4.92, "BEEF-vdW": 4.91}, "tilt_of_each_tail_degrees": [58, 57], "thickness_Å": 10.8, "gauche_bonds_within_the_cell's_tails": 0, "each_molecule's_bonds_to_the_face_Å": ["O–Al 1.89, O–Ru 2.16", "O–Ru 2.11, O–Ru 2.14"], "packings_relaxed_with_the_potential": 80, "DFT's_other_packings_above_it_eV_per_molecule": [0.03, 0.04]}], "between_the_densities": {"molecules_per_nm²_with_the_lowest_energy_per_molecule": {"rev-vdW-DF2": 5.32, "r²SCAN+rVV10": 5.32, "optB88-vdW": 5.32, "BEEF-vdW": 5.32}, "one_density_is_within_0.05_eV_of_the_lowest_in_every_method": true, "energy_of_each_added_molecule_eV": {"from 3.19 to 3.99 per nm²": {"rev-vdW-DF2": -2.4, "r²SCAN+rVV10": -2.5, "optB88-vdW": -2.9, "BEEF-vdW": -1.9}, "from 3.99 to 5.32 per nm²": {"rev-vdW-DF2": -3.2, "r²SCAN+rVV10": -3.1, "optB88-vdW": -3.8, "BEEF-vdW": -2.5}}, "note": "An added molecule's energy is a small difference between two layers, which magnifies their errors several times."}, "structure_of_one_layer": {"molecules_per_nm²": 5.32, "cell_Å": [[-5.954, 4.21, 0.0], [-2.977, -4.21, 0.0], [0.0, 0.0, 42.0]], "atoms_Å": ["Ru -2.98 2.10 1.00 held", "Al -1.49 0.00 1.00 held", "Ru -2.98 0.00 3.10 held", "Al -4.47 -2.10 3.10 held", "Ru -2.95 2.10 5.22", "Al -4.49 0.01 5.15", "Ru -5.90 0.04 7.32", "Al -4.43 2.14 7.26", "Ru -2.98 -2.10 1.00 held", "Al -7.44 0.00 1.00 held", "Ru 0.00 0.00 3.10 held", "Al -1.49 -2.10 3.10 held", "Ru -2.98 -2.10 5.32", "Al -1.47 0.00 5.16", "Ru -2.99 0.00 7.17", "Al -4.51 -2.14 7.58", "Ru -5.95 2.10 1.00 held", "Al -4.47 0.00 1.00 held", "Ru -5.95 0.00 3.10 held", "Al -4.47 2.10 3.10 held", "Ru -5.98 2.11 5.23", "Al -7.43 -0.00 5.20", "Ru -2.99 -4.23 7.29", "Al -1.50 -2.14 7.53", "O -1.59 2.28 9.48", "C -2.04 3.35 10.04", "O -2.73 4.23 9.44", "C -1.68 3.61 11.48", "C -2.89 3.68 12.42", "C -2.52 4.28 13.77", "C -3.67 4.33 14.76", "C -3.27 4.93 16.11", "C -4.41 4.98 17.12", "C -4.01 5.55 18.48", "C -5.17 5.57 19.47", "C -4.79 6.11 20.85", "C -5.99 6.20 21.79", "C -5.61 6.63 23.20", "O -6.76 7.05 23.96", "H -0.96 2.86 11.82", "H -1.18 4.60 11.48", "H -3.30 2.66 12.56", "H -3.69 4.27 11.94", "H -2.12 5.30 13.61", "H -1.68 3.70 14.21", "H -4.07 3.31 14.93", "H -4.50 4.92 14.33", "H -2.88 5.96 15.95", "H -2.43 4.35 16.53", "H -4.81 3.95 17.26", "H -5.25 5.57 16.71", "H -3.62 6.57 18.35", "H -3.17 4.95 18.89", "H -5.57 4.54 19.58", "H -5.99 6.18 19.06", "H -4.00 5.47 21.30", "H -4.34 7.11 20.75", "H -6.52 5.22 21.83", "H -6.71 6.93 21.38", "H -5.12 5.80 23.75", "H -4.90 7.47 23.16", "H -6.65 8.03 24.10", "O -1.63 -1.79 9.38", "C -0.75 -1.08 10.00", "O 0.05 -0.28 9.43", "C -0.70 -1.26 11.50", "C -1.05 -0.02 12.33", "C -1.37 -0.43 13.77", "C -1.74 0.71 14.71", "C -2.12 0.22 16.11", "C -2.51 1.33 17.08", "C -2.90 0.82 18.47", "C -3.27 1.94 19.45", "C -3.64 1.44 20.84", "C -3.92 2.58 21.83", "C -4.23 2.11 23.25", "O -3.18 1.32 23.82", "H -1.40 -2.08 11.74", "H 0.32 -1.61 11.76", "H -1.92 0.49 11.89", "H -0.21 0.70 12.30", "H -0.50 -0.98 14.20", "H -2.20 -1.16 13.75", "H -2.59 1.28 14.28", "H -0.90 1.43 14.79", "H -1.28 -0.36 16.54", "H -2.97 -0.50 16.02", "H -3.35 1.91 16.66", "H -1.67 2.05 17.18", "H -2.07 0.23 18.89", "H -3.76 0.12 18.38", "H -4.10 2.54 19.03", "H -2.41 2.64 19.53", "H -4.53 0.79 20.77", "H -2.83 0.81 21.24", "H -4.78 3.18 21.47", "H -3.05 3.26 21.86", "H -4.46 2.97 23.90", "H -5.13 1.46 23.24", "H -2.36 1.87 23.93"]}, "run_times": ["rev-vdW-DF2 relaxation of a molecule in VASP, with the learned potential PET-MAD-S choosing the steps, 3 runs (39 atoms): 444 to 536 s each on 32 vCPUs (AMD EPYC).", "single points of a molecule in VASP, in rev-vdW-DF2, optB88-vdW, BEEF-vdW (39 atoms): 585 s on 32 vCPUs (AMD EPYC).", "single points of a molecule in VASP, in r²SCAN+rVV10 (39 atoms): 527 s on 32 vCPUs (AMD EPYC).", "rev-vdW-DF2 relaxation of a molecule in VASP, with the learned potential PET-MAD-S choosing the steps (2 atoms): 160 s on 8 vCPUs (AMD EPYC).", "single points of a molecule in VASP, in rev-vdW-DF2, optB88-vdW, BEEF-vdW (2 atoms): 206 s on 8 vCPUs (AMD EPYC).", "single points of a molecule in VASP, in r²SCAN+rVV10 (2 atoms): 183 s on 8 vCPUs (AMD EPYC).", "search over packings with the learned potential PET-MAD-S and D3, 2 runs (100 to 116 atoms): 525 to 594 s each on 32 vCPUs (AMD EPYC).", "rev-vdW-DF2 relaxation in VASP, with the learned potential PET-MAD-S choosing the steps, 9 runs (54 to 116 atoms): 848 to 3,736 s each on 32 vCPUs (AMD EPYC, Intel Xeon).", "rev-vdW-DF2 relaxation in VASP, with the learned potential PET-MAD-S choosing the steps, 9 runs (16 to 40 atoms): 507 to 2,153 s each on 16 vCPUs (AMD EPYC, Intel Xeon).", "single points in VASP, in rev-vdW-DF2, optB88-vdW, BEEF-vdW, 6 runs (54 to 116 atoms): 1,590 to 5,714 s each on 32 vCPUs (AMD EPYC, Intel Xeon).", "single points in VASP, in rev-vdW-DF2, optB88-vdW, BEEF-vdW, 6 runs (16 to 40 atoms): 1,184 to 2,850 s each on 16 vCPUs (AMD EPYC, Intel Xeon).", "single points in VASP, in r²SCAN+rVV10, 6 runs (16 to 116 atoms): 2,075 to 9,013 s each on 32 vCPUs (AMD EPYC, Intel Xeon).", "single points in VASP, in rev-vdW-DF2, with spin, 3 runs (54 to 116 atoms): 696 to 1,120 s each on 32 vCPUs (AMD EPYC, Intel Xeon).", "search over packings with the learned potential PET-MAD-S and D3 (54 atoms): 254 s on 16 vCPUs (Intel Xeon)."]}